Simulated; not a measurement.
{"film": "amorphous In–Ga–Zn oxide (In:Ga:Zn = 2:1:1)", "defect": "one Cl in place of an O", "series": "Cl atoms in place of O in amorphous In–Ga–Zn oxide (In:Ga:Zn = 2:1:1), from site to site", "method": "Plane-wave PAW DFT in our DFT code, at the one k-point (¼, ¼, ¼) and at the film's own fixed lattice. r²SCAN found the structures, with the middle of a smooth cutoff at 330 eV in the searches and then at 540 eV. HSE06, DD-PBE0 and HISS are single points at those structures, at 510 eV. DD-PBE0 has 1/ε∞ = 0.267 of exact exchange, by the film's calculated ε∞, and HISS is a double range-separated hybrid. An even number of electrons was relaxed without spin, and then tested for a lower magnetic state in r²SCAN, but not in the hybrids. \"HSE06, relaxed\" is no single point, but has each structure converged again in HSE06. At each charge DFT relaxed starting structures about the site. Where a first round of those gave a form of the wanted sort, with an even number of electrons, a learned potential proposed more. The lowest form of that sort was taken, which needn't be the lowest in the cell. Where hops were searched, it then settled, step by step, into any lower minimum that it reaches with its charge kept, either over less than 0.2 eV or, if that minimum is no hop away, by a way no higher than its lowest hop. The film wasn't annealed about it. At +1 it's the ion Cl⁻ at the chosen O's site, or within 2.5 Å of it. At −1, r²SCAN searched for a form that traps two further electrons on metals, of which one lies within 4.2 Å of that site or of the ion. Where there is none, or the level (+1/−1) lies over the conduction edge, it's a shallow donor as far as this search shows, and any such trap is at most metastable. Its starts had the ion at or beside its site, so that form and level are for an ion that has had no time to diffuse away. Parting into a neutral vacancy and a distant ion is often lower, and is estimated apart, where both were calculated. That adds the vacancy's formation energy to that of the added ion that is its cell's lowest in r²SCAN, with no interaction or barrier. Charge 0 wasn't searched, since all three traps of one electron that we tested gave it to the band in a larger cell. A hop moves the defect by over 1.5 Å, or changes which anions are bonded to each other. It keeps its charge all the way, and in r²SCAN has a barrier back of at least 0.15 eV. Ways on which the charge leaves for a band weren't aimed at, and don't count. A move of under 2.5 Å counts only if the ion both loses a metal and gains one. Changing places with an O was hardly searched. A hop may only cross the void that it's in, and leaving that can take several times as much, so the lowest doesn't show how mobile it is. Its hops were aimed at places between the film's atoms. Most leave its own site vacant, though an O may move in. Those by way of a second vacancy, which may be far lower, weren't searched. A hop's barrier is r²SCAN's highest saddle over the start, with no zero-point energy or correction for images. Where it has several, those within 0.1 eV of that one were tested too, and some lower ones, as where its prefactor is large. Its rate adds the waiting time over any of them that lengthens the wait by a quarter or more in some method. An untested one may still be the slowest. A rate is along that one way, and counts no time in any minimum but the start. A hop's end may fall further. A single hop may be undone, so these aren't the activation energies of diffusion. Climbing-image nudged elastic bands (NEBs) ran towards the likeliest neighbouring minima. A saddle was sought at each hump, and any that converged was relaxed down both sides, until saddles, or NEBs with no hump, joined the two ends, or a few rounds had run. The lowest hops found are given, with each sort of end in turn. Rates are from harmonic transition-state theory with quantum modes and no thermal expansion, times Skodje and Truhlar's tunnelling factor for a parabolic barrier. A prefactor is one saddle's rate divided by exp(−barrier/kT), so it includes the zero-point energy, which the barrier leaves out. Every method's rate has r²SCAN's prefactor, in which any other mode within 15 cm⁻¹ of zero counts as 15. The modes are the whole cell's, at the lower cutoff. Structures and charges are r²SCAN's. A way that was still unjoined after a few rounds of NEBs was dropped, unless those put it under every joined hop, in which case more were run. In, Ga and Zn count as bonded to O, F or N within 2.65, 2.35 and 2.5 Å, and to Cl within 0.35 more. Two anions are bonded within 2.1 Å, or 2.3 with Cl. A metal's count of O leaves out an added O₂. Its bond to O is broken or made if it passes that length by 0.15 Å on both sides.", "film's_making": "The film is modelled by 8 cubic, periodic and stoichiometric cells of 171 atoms, with no surface and no hydrogen of their own. A learned potential cooled each from a melt, at 10 K/ps from 1,900 to 700 K, at no pressure. r²SCAN relaxed the cells to zero pressure, though a cube keeps a shear stress of about 1 GPa, and aged them: it put a vacancy (neutral, and +2) or a proton at each O, or a hydride beside each metal atom, relaxed, undid that and relaxed again, and kept any form that was over 0.04 eV lower with no O–O or metal–metal bond. A wider search can still find lower ones. A sputtered or ALD film isn't made so, and its structure may differ.", "known_errors": "At 14 sites of seven such defects in two compositions, r²SCAN's search was repeated with about twice the starts and paths. Two, of F and Cl in an O's place, found lower starts and hadn't ended. Of the others' 14 lowest barriers, eight stayed within 0.05 eV, and six fell, by 3 to 23%, so a lower hop is often missed. Converged again in cells four times as large, in r²SCAN at the lower cutoff, 13 barriers moved by 0.06 eV (root mean square; 4% of their mean), and one of them by about 20%. Another, which moves 26 atoms, didn't converge there. At the same structures, 94 r²SCAN barriers, none of them O₂'s, differed in VASP by 0.05 eV (root mean square; 4% of their mean), and the oxide ion's by 9%. Against the RPA at the same structures, 131 barriers of F, Cl, N₂ and the oxide ion differed by 8% in r²SCAN, 4% in HSE06, 5% in DD-PBE0 and 14% in HISS (root mean squares, over their mean of 1.3 eV). These defects' prefactors weren't tested, and nor was the harmonic approximation.", "lab_check": "We know of no measured barrier or rate that is surely this defect's, so these values are unchecked.", "cell": {"atoms": "In36 Ga18 Zn18 O99", "side_Å": 13.19, "film's_density_g/cm³": 6.1}, "site": "cell 5, site 77 (In2Zn2), an O that was chosen at random, apart from its cell's others", "charges": [{"charge": "+1", "start": {"it_is": "a chloride ion", "its_anions": [{"atom": "Cl", "its_metals_(and_how_many_O_each_has)": "Zn at 2.48 Å (3 O), In at 2.54 Å (5 O), In at 2.58 Å (5 O), Zn at 2.70 Å (4 O)", "Bader_charge_e": -0.64}]}, "search": "18 relaxations at neighbouring places, 27 NEBs and 12 saddles, some of which may be the same", "hops": [{"hop": "Cl moves to another place", "its_move_Å": 3.01, "its_metals": {"kept": "InZn", "lost": "InZn", "gained": "InZn"}, "from_its_site_at_the_start_and_the_end_Å": [0.4, 2.8], "an_O_ends_within_1_Å_of_where_it_was": false, "saddles_on_the_way": 6, "film's_change": {"furthest_move": "Cl by 3.01 Å", "move_over_0.5_Å": "1 Cl, 10 O, 3 Zn and 2 In", "bonds_broken": "4 In–O, 1 Ga–O and 4 Zn–O", "bonds_made": "7 In–O, 1 Ga–O and 4 Zn–O"}, "saddle": {"its_unstable_mode_moves_most": "Cl", "its_anions": [{"atom": "Cl", "its_metals_(and_how_many_O_each_has)": "In at 2.44 Å (4 O), In at 2.55 Å (5 O), Zn at 2.70 Å (4 O)", "Bader_charge_e": -0.66}], "atoms_within_3.5_Å_of_the_moving_Cl_xyz": "Cl 0.00 0.00 0.00; In -0.48 -2.37 -0.36; In -1.86 1.73 -0.22; O -0.24 2.10 1.45; Zn 2.33 -0.40 -1.31; O 1.13 -1.95 -1.50; In 1.10 0.88 2.70; O 2.52 1.49 -0.87; O -3.04 0.58 1.13; O -0.38 3.00 -1.32; In 1.35 3.02 0.12; O -1.20 -2.77 1.47; O -2.78 -1.82 -0.64", "imaginary_wavenumber_cm⁻¹": 90}, "end": {"it_is": "a chloride ion", "its_anions": [{"atom": "Cl", "its_metals_(and_how_many_O_each_has)": "Zn at 2.39 Å (3 O), In at 2.53 Å (4 O), In at 2.57 Å (5 O), Zn at 2.84 Å (4 O)", "Bader_charge_e": -0.64}]}, "end_over_the_start_eV": {"r²SCAN": 0.8, "HSE06": 0.86, "DD-PBE0": 0.87, "HISS": 0.99, "HSE06, relaxed": 0.87}, "barrier_eV": {"r²SCAN": 1.82, "HSE06": 1.88, "DD-PBE0": 1.91, "HISS": 2.09, "HSE06, relaxed": 1.88}, "barrier's_range_across_methods": {"eV": 0.28, "percent_of_their_mean": 14}, "zero-point_change_eV": -0.03, "rates": {"100 °C": {"prefactor_THz": 26.0, "log10_of_the_rate_per_second": {"r²SCAN": -11.2, "HSE06": -12.0, "DD-PBE0": -12.4, "HISS": -14.9, "HSE06, relaxed": -11.9}, "range_in_decades": 3.7}, "250 °C": {"prefactor_THz": 24.0, "log10_of_the_rate_per_second": {"r²SCAN": -4.1, "HSE06": -4.7, "DD-PBE0": -5.0, "HISS": -6.8, "HSE06, relaxed": -4.7}, "range_in_decades": 2.7}, "400 °C": {"prefactor_THz": 23.0, "log10_of_the_rate_per_second": {"r²SCAN": -0.2, "HSE06": -0.7, "DD-PBE0": -0.9, "HISS": -2.3, "HSE06, relaxed": -0.7}, "range_in_decades": 2.1}}, "notes": ["Much of the cell rearranges on the way, so its barrier and prefactor may depend strongly on the cell's size."]}], "barriers_of_the_other_hops_that_were_found,_in_r²SCAN_at_the_lower_cutoff_eV": [3.02]}], "note_on_the_runs": "A run of rough relaxations has up to four, with the time of all and the steps of the longest.", "run_times": ["rough r²SCAN relaxations of a search, in our DFT code, 5 runs (171 atoms): 688 to 1,706 s each on 4 vCPUs (AMD EPYC, Intel Xeon).", "rough r²SCAN bands, with their saddles and descents, in our DFT code, 27 runs (171 atoms): 362 to 5,297 s each on 4 vCPUs (AMD EPYC, Intel Xeon).", "r²SCAN saddle search and single point, in our DFT code (171 atoms): 260 s on 8 vCPUs (Intel Xeon).", "single points in HSE06, DD-PBE0, HISS, with the search for lower states, in our DFT code, 2 runs (171 atoms): 52 to 68 s each on one H100.", "HSE06 saddle search and single point, in our DFT code (171 atoms): 35 s on one H100.", "r²SCAN relaxation and single point, in our DFT code (171 atoms): 217 s on 8 vCPUs (Intel Xeon).", "HSE06 relaxation and single point, in our DFT code (171 atoms): 27 s on one H100.", "the whole cell's rough r²SCAN force constants, by finite differences, in our DFT code (171 atoms): 11,688 s on 4 vCPUs (AMD EPYC).", "the whole cell's rough r²SCAN force constants, by finite differences, in our DFT code (171 atoms): 212 s on one H100."]}